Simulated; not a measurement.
{"reaction": "TiBr4 + (CH3)3CNH2 → Ti((CH3)3CNH)Br3 + HBr", "what": "Protolysis in the gas: the (CH3)3CNH of (CH3)3CNH2 takes the place of Br on Ti, and that leaves with its H.", "about": "One reaction of two uncharged molecules in the gas. The first is a precursor for atomic layer or chemical vapour deposition, a fragment of one or the product of its earlier exchanges, and the other a co-reactant, etchant, by-product or radical that it may meet. Such reactions run where doses overlap, and are only analogues of those on a surface. The reaction was listed by rule, so the same pair may react faster in another way, and its molecules may never have been made. Each is taken as a monomer, though some, such as BH3 and many of Al's, dimerise. Formulas show which atoms are joined, and no multiple bonds.", "method": {"program": "PySCF 2.15.1, in Gaussian basis sets with density fitting. Elements beyond Kr have scalar-relativistic core potentials, and lighter ones no relativity.", "search": "The learned potential OrbMol-v2 searched each molecule's shapes, conformers and spins. It sought the path from random guesses with the bonds half made, and by drawing the free molecules together, and followed each saddle down on both sides. Isomers of one complex are taken to interconvert freely.", "structures": "The lowest few forms of each molecule and the lowest path's saddles were relaxed in ωB97X-D3(BJ), in def2-TZVP with def2-SVP on C and H. So were that path's intermediates, and the reactants' complex and the deepest one where the potential binds them by over 34 kJ/mol, in one whole spin. That functional also gave the harmonic vibrations (by finite differences), the dipoles, the Mayer bond orders and the Hirshfeld charges, whose free atoms are spherical, spin-restricted Hartree–Fock ones.", "energies": "Single points on those structures in def2-TZVPD, with no counterpoise correction. ωB97M-V is the main method, and each molecule has the spin that is lowest in it. Open shells are unrestricted, and so is a singlet saddle, pair's complex or molecule with a partly filled d shell, where ωB97X-D3(BJ) finds that lower. Those states were tested for stability only in that functional, from which the others start. The d⁰ molecules of Cr, Ru and Os were tested too, unless a doubt says otherwise, but are taken as open shells only where all four functionals prefer that by 8 kJ/mol or more, since exact exchange favours it. Other singlet molecules are restricted and untested. r²SCAN has no exact exchange, and usually puts barriers too low. Spin–orbit coupling is left out, but for the levels of free O, OH and halogen atoms, which are from separate first-order PBE0 runs in our DFT code.", "thermal_terms": "Ideal gases at 1 bar, of rigid rotors with unscaled harmonic vibrations, each in one conformer. The entropy of modes under about 100 cm⁻¹ is damped by Grimme's formula. All the methods share these terms.", "rates": "Transition-state theory from the free reactants over each saddle, with Eckart's tunnelling. That is in series with their meeting, as hard spheres 5 Å across, and with the products' parting, by detailed balance with such a meeting (or for a single product, with its falling apart at kT/h). They're forward rates, in the limit of high pressure, with any complex in a steady state. An error of 10 kJ/mol changes one eightfold at 300 °C. The shared entropies' error can be tenfold too, and isn't in the spread."}, "known_errors": ["Against measurements on small molecules, ωB97M-V missed three of our five marks. Its reaction enthalpies are off by 7 kJ/mol on average (8%) in 27 cases with no transition metal, which passed, and by 20 (24%) in 14 with one, which missed. Its 16 rates of abstraction are off threefold on average, which passed. Its 12 other rates are off twentyfold, and their changes between like cases by 106%, which missed. The worst are its only two of transition metals: Ti(NMe2)4 with NH3 is ten million times too slow, for no known reason, and Fe(CO)4 with H2, which changes spin, 20,000 times too fast. Its 20 activation energies are off by 7 kJ/mol (42%), which missed. In that order CCSD(T), which lacks that Ti case, is off by 6%, 16%, elevenfold, eightfold and 21%. Four more cases have no calculated rate. Nearly all the rates are of silanes and germanes, and none is of Mo, W, Ru, Rh or Ir, nor of an exchange between centres, a silylation, an addition to an oxo or a transfer of O.", "In 47 random cases with a rate, most of them small, a separate search from other random starts gave one over ten times higher in 1 (2%), by 300,000 times, and over ten times lower in 2.", "DFT refines only the potential's lowest saddle for a stage, unless that fails. "], "molecules": {"TiBr4": {"spin": "singlet", "reacting_bonds": ["Ti–Br 2.30 Å, order 1.24"], "dipole_D": 0.0, "symmetry_number": 12}, "(CH3)3CNH2": {"spin": "singlet", "reacting_bonds": ["H–N 1.02 Å, order 0.99"], "dipole_D": 1.29, "symmetry_number": 1}, "Ti((CH3)3CNH)Br3": {"spin": "singlet", "reacting_bonds": ["Ti–N 1.81 Å, order 1.32"], "dipole_D": 4.27, "symmetry_number": 1}, "HBr": {"spin": "singlet", "reacting_bonds": ["H–Br 1.42 Å, order 0.99"], "dipole_D": 0.95, "symmetry_number": 1}}, "reaction_enthalpy_at_298_K_kJ_mol": {"ωB97M-V": 28.5, "PW6B95-D3(BJ)": 38.0, "PBE0-D3(BJ)": 35.9, "r²SCAN-D4": 41.8, "range": "13.3 kJ/mol, 37% of their mean size", "signs": "agree"}, "of_which_zero_point_kJ_mol": -14.8, "reaction_entropy_at_298_K_J_mol_K": -3.2, "ωB97M-V_reaction_free_energy_at_1_bar_kJ_mol": {"100 °C": 30.3, "200 °C": 31.2, "300 °C": 32.0, "400 °C": 32.8}, "paths": [{"whole_spin": "singlet", "tries": 160, "path": "The lowest found. A lower one may exist.", "stages": [{"imaginary_mode_cm-1": "823i", "enthalpy_over_the_free_reactants_at_298_K_kJ_mol": {"ωB97M-V": 50.0, "PW6B95-D3(BJ)": 49.7, "PBE0-D3(BJ)": 37.8, "r²SCAN-D4": 39.6, "range": "12.2 kJ/mol, 28% of their mean size", "signs": "agree"}, "of_which_zero_point_kJ_mol": -13.2, "entropy_at_298_K_J_mol_K": -163.6, "parting": ["Ti–Br 3.39 Å, order 0.23", "H–N 1.39 Å, order 0.27"], "forming": ["Ti–N 1.92 Å, order 0.96", "H–Br 1.62 Å, order 0.68"], "charge_on_the_first_reactants_atoms_e": -0.18, "structure_Å": "Ti 0.00 0.00 0.00; Br 1.26 -0.34 1.89; Br -0.68 2.18 -0.35; Br -1.96 -1.17 0.38; Br 2.89 1.25 -1.26; C -0.53 -0.05 -3.25; H 0.02 0.90 -3.20; H -1.42 0.03 -2.62; H -0.87 -0.20 -4.29; C 0.36 -1.22 -2.83; C 1.58 -1.33 -3.76; H 2.25 -2.13 -3.43; H 1.25 -1.56 -4.78; H 2.15 -0.39 -3.78; C -0.42 -2.53 -2.82; H 0.22 -3.37 -2.50; H -0.79 -2.76 -3.83; H -1.29 -2.47 -2.15; N 0.85 -0.94 -1.44; H 1.85 0.03 -1.48; H 1.37 -1.75 -1.08"}], "lowest_complexes_found": [{"what": "the reactants' complex", "enthalpy_over_the_free_reactants_at_298_K_kJ_mol": {"ωB97M-V": -62.3, "PW6B95-D3(BJ)": -62.3, "PBE0-D3(BJ)": -64.3, "r²SCAN-D4": -54.7, "range": "9.6 kJ/mol, 16% of their mean size", "signs": "agree"}, "entropy_at_298_K_J_mol_K": -163.6, "parting": ["Ti–Br 2.37 Å, order 1.11", "H–N 1.02 Å, order 0.95"], "forming": ["Ti–N 2.31 Å, order 0.43", "H–Br 2.67 Å, order 0.02"], "charge_on_the_first_reactants_atoms_e": -0.21}]}], "rates": {"°C": [100, 200, 300, 400], "log10_rate_constant_cm3_per_molecule_and_s": {"ωB97M-V": [-21.9, -20.4, -19.5, -18.7], "PW6B95-D3(BJ)": [-21.9, -20.4, -19.4, -18.7], "PBE0-D3(BJ)": [-20.2, -19.1, -18.4, -17.8], "r²SCAN-D4": [-20.6, -19.4, -18.6, -18.0], "range": [1.7, 1.3, 1.1, 0.9]}, "ωB97M-V_log10_chance_per_collision": [-12.4, -11.0, -10.0, -9.3], "ωB97M-V_limited_at_300_°C_by": "a saddle", "ωB97M-V_tunnelling_factor_at_the_highest_saddle": [1.6, 1.3, 1.2, 1.2]}, "run_times": ["search over shapes, conformers and spins, with the learned potential OrbMol-v2, 4 runs (2 to 19 atoms): 14 to 53 s each on 4 vCPUs (AMD EPYC, Intel Xeon).", "ωB97X-D3(BJ) relaxations and vibrations, and single points in four functionals, in PySCF (5 atoms): 581 s on 8 vCPUs (AMD EPYC).", "ωB97X-D3(BJ) relaxations and vibrations, and single points in four functionals, in PySCF, 2 runs (2 to 16 atoms): 10 to 340 s each on 4 vCPUs (AMD EPYC).", "ωB97X-D3(BJ) relaxations and vibrations, and single points in four functionals, in PySCF (19 atoms): 2,122 s on 16 vCPUs (Intel Xeon).", "search for a reaction's path, with the learned potential OrbMol-v2, 2 runs (21 atoms): 648 to 812 s each on 16 vCPUs (AMD EPYC).", "ωB97X-D3(BJ) saddle search and vibrations, and single points in four functionals, in PySCF (21 atoms): 2,439 s on 16 vCPUs (AMD EPYC).", "ωB97X-D3(BJ) relaxation of a complex, its vibrations, and single points in four functionals, in PySCF (21 atoms): 4,273 s on 16 vCPUs (AMD EPYC)."]}